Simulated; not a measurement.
{"formula": "Fr3Rb(TeO3)2", "space_group": "P-3m1", "property": "orbital make-up of the electronic states", "method": {"name": "r²SCAN+rVV10, with Löwdin's projections of the states", "program": "our DFT code", "known_error": "In our tests on 61 crystals, our DFT code and VASP agreed within 0.05 eV on a centre and 1 point on a share nine times in ten, but another choice of orbitals often changes a share by 10 to 60% of itself, and typically moves a centre by 0.1 eV, or by 0.3 for an early metal's d and 0.7 for a metal's p."}, "notes": ["Our DFT code projects the states on free atoms' orbitals, made orthogonal by Löwdin's method, and our own script averages over energy, so counts and shares are approximate.", "A shell's centre is the mean energy of the middle 80% of its filled states, over all its element's atoms, and its marks are the means around their 10% and 90% points. Its count includes its share of the bonds, so a formally empty shell has one too.", "What a shell has below the lowest energy that is counted, as in the 2s bands of N, O and F, is left out, so its count can be short.", "Energies are from the valence-band top, and states are counted down to −12 eV, or −17 for Rb 4p and Te 5s. A shell may have gaps between its marks, so its centre is a mean and needn't be a level. Weight in a distant band can pull a mark far out, and the centre too.", "The shares of the highest filled and the lowest empty state are means over any states that are degenerate with them. Those within 0.3 eV can differ, since a flatter band nearby can outweigh that state.", "The rest of the states lies in shells that aren't named, such as most elements' outer s, or in no orbital, as between the atoms. At the lowest empty state it is so large that the named shells are a poor description. Most metals' empty p shells aren't projected on, so their neighbours' counts and shares take in part of that weight.", "These states are calculated without spin–orbit coupling, which would split Rb 4p and Te 5p.", "The remaining notes are on the crystal's structure and ground state.", "Nearly all the compounds of Fr from which the hull is built are copies of like elements' compounds, so a missing competing phase is likelier than usual.", "The gap in r²SCAN+rVV10 is typically 20 to 30% too narrow, by our tests."], "values": {"filled_shells": {"Rb 4p": {"electrons_per_atom": 6.0, "centre_eV": -8.78, "lower_mark_eV": -9.2, "upper_mark_eV": -7.9}, "Te 5s": {"electrons_per_atom": 1.2, "centre_eV": -7.95, "lower_mark_eV": -9.2, "upper_mark_eV": -1.5}, "Te 5p": {"electrons_per_atom": 2.1, "centre_eV": -3.42, "lower_mark_eV": -5.5, "upper_mark_eV": -1.5}, "O 2p": {"electrons_per_atom": 5.1, "centre_eV": -1.51, "lower_mark_eV": -4.4, "upper_mark_eV": -0.3}}, "shares_within_0.3_eV_of_the_valence_band_top_percent": {"O 2p": 75, "Te 5p": 9, "Te 5s": 7, "the rest": 9}, "shares_within_0.3_eV_of_the_conduction_band_bottom_percent": {"Te 5p": 38, "O 2p": 23, "the rest": 39}, "shares_of_the_highest_filled_state_percent": {"O 2p": 73, "Te 5p": 11, "Te 5s": 8, "the rest": 8}, "shares_of_the_lowest_empty_state_percent": {"Te 5p": 32, "O 2p": 22, "the rest": 46}}, "structure": {"cell": {"a": 6.677, "c": 8.019}, "sites": [["Fr", "1a", 0, 0, 0], ["Fr", "2d", "1/3", "2/3", 0.3557], ["Rb", "1b", 0, 0, 0.5], ["Te", "2d", "1/3", "2/3", 0.8243], ["O", "6i", 0.1903, 0.8097, 0.7191]], "relaxed_in": "r²SCAN+rVV10", "starting_structure": "a guess, made by putting other elements into another crystal's structure, with its cell estimated from like compounds, by learned potentials and a fit to DFT's volumes"}, "ground_state": {"method": "r²SCAN+rVV10", "program": "our DFT code", "energy_above_hull_meV_per_atom": 0, "magnetic_order": "none"}, "notes_on_the_results": {"notes": ["The highest energy at which Rb 4p holds most of the states is −8.72 eV, and the next band begins 0.05 eV above that.", "The remaining notes are on the crystal's structure and ground state.", "The crystal's relaxation began in space group P321 with 12 atoms in the primitive cell, and ended within 0.03 Å of the higher symmetry of space group P-3m1."]}, "run_times": {"this_property": ["Our DFT code, r²SCAN+rVV10 single point with density of states (12 atoms, 75 k-points, 700-point k-mesh for the density of states): 12 s on 16 vCPUs (AMD EPYC)."]}}